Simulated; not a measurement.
{"formula": "La3Ni2Ru4", "space_group": "P-1", "property": "plasma frequency and Fermi velocity", "method": {"name": "r²SCAN", "program": "The DFT code and BoltzTraP2 26.3.1", "known_error": "In our tests on 28 metals, its plasma frequencies missed the measured ones by 13% in the median and were mostly too high, most of all in the magnets Fe and FeSn, at 1.7 and 2.6 times the measured."}, "notes": ["BoltzTraP2 interpolated the bands from 7754 irreducible k-points. The sums over the Fermi surface are at 300 K, without spin–orbit coupling. The plasma frequency is Drude's, unscreened. All electrons are taken to have one mean free path λ, which isn't calculated. Correlations that make electrons heavier are left out."], "structure": {"cell": {"a": 5.319, "b": 5.418, "c": 13.002, "alpha": 89.06, "beta": 85.6, "gamma": 60.11}, "sites": [["La", "2i", 0.161, 0.1725, 0.5413], ["La", "2i", 0.1749, 0.1593, 0.7942], ["La", "2i", 0.4949, 0.5044, 0.8753], ["Ni", "1a", 0, 0, 0], ["Ni", "1c", 0, 0.5, 0], ["Ni", "2i", 0.3349, 0.8315, 0.3326], ["Ru", "1d", 0.5, 0, 0], ["Ru", "1h", 0.5, 0.5, 0.5], ["Ru", "2i", 0.1632, 0.6671, 0.6687], ["Ru", "2i", 0.1652, 0.1634, 0.1624], ["Ru", "2i", 0.3335, 0.333, 0.3317]], "relaxed_in": "r²SCAN", "starting_structure": "a guess, made by putting other elements into another crystal's structure, and relaxing or resizing it with learned potentials"}, "values": {"plasma_frequency_eV": 2.67, "rms_fermi_velocity_1e5_m_per_s": 2.7, "resistivity_times_mean_free_path_1e-16_ohm_m2": 20.5, "lowest_plasma_frequency_eV": 1.52, "highest_plasma_frequency_eV": 3.52, "resistivity_times_mean_free_path_along_best_axis_1e-16_ohm_m2": 12.9, "resistivity_times_mean_free_path_along_worst_axis_1e-16_ohm_m2": 50.8}, "ground_state": {"method": "r²SCAN", "program": "dft", "energy_above_hull_meV_per_atom": 4, "magnetic_order": "none"}, "notes_on_the_results": {"notes": ["The plasma frequency is 3.52 eV at 35° from [10−1], 2.58 at 8° from [111] and 1.52 at 23° from the normal to the ac plane, with a root mean square of 2.67. On their own k-mesh, these sums have 0.67 states per eV and atom at the Fermi level.", "The resistivity times λ is 12.9 × 10⁻¹⁶ Ω m² at 34° from the normal to the bc plane, 20.5 at 6° from [111] and 50.8 at 24° from the normal to the ac plane, with a harmonic mean of 20.5."]}, "run_times": {"this_property": ["r²SCAN single point with band energies, 25 runs (18 atoms, 192 k-points): from 50 s (bands at 127 k-points) to 1.8 min (bands at 646 k-points) on 16 vCPUs (AMD EPYC), summing to 31 min.", "BoltzTraP2, band interpolation and Boltzmann transport, 4 runs (18 atoms): from 4 s (14 bands, 127 irreducible k-points) to 35 s (14 bands, 2,701 irreducible k-points) on 4 vCPUs (AMD EPYC), summing to 50 s.", "BoltzTraP2, band interpolation and Boltzmann transport (18 atoms, 14 bands, 7,754 irreducible k-points): 2.1 min on 32 vCPUs (AMD EPYC).", "Together these used 9.6 vCPU-hours."]}}